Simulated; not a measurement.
{"formula": "K4BeBi2", "space_group": "R-3m", "property": "band gap", "method": {"name": "HSE06, without phonons or spin–orbit coupling, but for the values that name the coupling", "program": "dft", "known_error": "In our tests on 56 compounds of Tl, Pb or Bi, HSE06 without spin–orbit coupling missed the measured gap by 0.5 eV on average, and was usually too wide."}, "notes": ["The change that spin–orbit coupling makes to the gap is from HSE06 made self-consistent with it.", "The gap with the coupling is the one to compare with measurement.", "In our tests on 16 gaps under 4 eV, HSE06 with the coupling was 0.2 eV narrower than measured on average, and it can be 1 eV narrower in an ionic crystal.", "The remaining notes are on the crystal's structure and ground state.", "The ground state's two gaps alone don't show whether spin–orbit coupling has inverted the bands."], "caution": "Some of these results are doubtful; see the notes after them.", "values": {"band_gap_eV": 1.11, "gap_type": "direct", "valence_top_at": "Γ", "conduction_bottom_at": "Γ", "least_direct_gap_eV": 1.11, "band_gap_with_spin_orbit_eV": 0.59, "least_direct_gap_with_spin_orbit_eV": 0.59}, "structure": {"cell": {"a": 5.975, "c": 28.169}, "sites": [["K", "6c", 0, 0, 0.2087], ["K", "6c", 0, 0, 0.3718], ["Be", "3a", 0, 0, 0], ["Bi", "6c", 0, 0, 0.0829]], "relaxed_in": "r²SCAN+rVV10", "starting_structure": "a guess, made by putting other elements into another crystal's structure, and relaxing or resizing it with learned potentials"}, "ground_state": {"method": "r²SCAN+rVV10", "program": "dft", "energy_above_hull_meV_per_atom": 42, "band_gap_eV": 0.95, "band_gap_with_spin_orbit_eV": 0.5, "magnetic_order": "none"}, "notes_on_the_results": {"notes": ["In so narrow a gap the coupling may have inverted the bands, which this calculation doesn't check.", "The remaining notes are on the crystal's structure and ground state.", "Another structure of this formula, one built by analogy with a form of K₄ZnBi₂, in space group C222_1, lies 5 meV per atom below the crystal."]}, "run_times": {"this_property": ["HSE06 single point with band energies, 2 runs (7 atoms): 28 s (64 k-points, bands at 2 k-points) and 29 s (49 k-points, bands at 3 k-points) on 16 vCPUs (Intel Xeon).", "HSE06+SOC single point (7 atoms, 49 k-points): 72 s on 16 vCPUs (Intel Xeon).", "Together these used 34 vCPU-minutes."]}}